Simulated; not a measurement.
{"subject": "Segregation of P to the Σ5 (001) twist boundary of Rh (fcc)", "series": ["Guests at the Σ5 (001) twist boundary of Rh (fcc), in which the guest changes", "P at the grain boundaries of Rh (fcc), in which the boundary changes", "P at the Σ5 (001) twist boundary of fcc metals, in which the host changes"], "method": "Plane-wave PAW r²SCAN, at a cutoff of 450 eV, with no spin–orbit coupling, zero-point energy or entropy. The periodic cell has 150 sites and one guest for every 0.72 nm² of the boundary, 8.5 Å from its images. Its size is fixed, and its second boundary, whose atoms are held, is 13.6 Å away. The learned potential PET-MAD proposed forms at the boundary from 88 starts. r²SCAN relaxed 16 of those forms, mostly the likeliest to be lowest. The perfect crystal, in a cell of 108 sites, was searched likewise. The starts had the guest both on sites and in holes, and an atom that it replaces goes to the perfect crystal. The boundary has more symmetry than the whole cell, so some of the forms that were relaxed may be near copies. Only the lowest of any that match is listed. A guest beside a vacancy wasn't tried, and a large one may lie lower there. Relaxations ran to 0.015 eV/Å, looser than the program's default, on 5 k-points with a Gaussian smearing of 0.25 eV. Each energy is a single point on 27 k-points, at a smearing of 0.15 eV, with a search for lower electronic states, extrapolated to no smearing. In those the program solves a few k-points and interpolates to the rest, which isn't its default, and the search's trials take a coarser mesh. The other cells' meshes are about as dense. The other methods are such single points on r²SCAN's lowest structures, scaled to their own volume of Rh: PBEsol (360 eV, lengths × 0.9943) and RPBE (360 eV, lengths × 1.0142). Neighbours are an element's atoms up to 1.25 times as far as its nearest. A segregation energy is a form's energy less that of the guest's lowest form in the perfect crystal, so a negative one means that the boundary binds it. Whether the guest would dissolve or precipitate isn't tested.", "known_errors": "In our tests on 14 cases in metals, twice the area moved the lowest segregation energy by 0.04 eV on average (6% of the mean size, and at most 0.20 eV), and the change in the work of separation by 0.05 eV on average (5% of the mean size, and at most 0.39 eV). Harder searches on other potentials found a form over 0.05 eV lower, in the bulk or at the boundary, in none of 40 random cases, and on the faces in 1 of 40.", "lab_check": "This sort missed its lab check, of segregation energies in metals. Differences between guests' enthalpies in one metal were off by 0.43 eV, or 139% of their measured size. The median of three of our higher-energy boundaries stood for a polycrystal. Ours is the lowest site's energy at 0 K, while a measurement is made hot, and averages over many sites.", "clean_boundary": {"method": "r²SCAN", "crystal": "fcc", "sigma": 5, "disorientation_deg": 36.87, "energy_J_m2": 1.203, "excess_volume_A": 0.25, "work_of_separation_J_m2": 4.09, "roomiest_hole_radius_A": 2.0, "roomiest_hole_radius_in_the_bulk_A": 1.9, "repeat_in_coincidence_cells": 1, "found_by": "A search of 1,241 trials on interatomic potentials, ranked by the learned PET-MAD, varied the grains' slide, the boundary's number of atoms and its repeat, at the crystal's composition. r²SCAN relaxed the lowest candidates, and this is the lowest of those that ended soundly, or the simplest that ties with it. Another form lies within 3% of its energy."}, "in_the_perfect_crystal": [{"form": "in place of Rh", "r²SCAN": {"site_without_the_guest": {"neighbours": "12 Rh at a mean 2.69 Å", "Voronoi_volume_A3": 13.7}, "guest_to_neighbours_A": {"Rh": [2.5, 2.52, 2.52, 2.54, 2.65, 2.65, 2.69, 2.69, 2.81, 2.82, 2.83, 2.85]}, "guest_Voronoi_volume_A3": 13.4, "largest_move_of_the_host_A": 0.03, "guest_Bader_charge_e": -0.08}}, {"form": "interstitial", "r²SCAN": {"nearest_site_of_the_clean_cell_A": 1.9, "guest_to_neighbours_A": {"Rh": [2.15, 2.15, 2.15, 2.15, 2.15, 2.15]}, "guest_Voronoi_volume_A3": 9.9, "largest_move_of_the_host_A": 0.25, "guest_Bader_charge_e": 0.57, "above_the_lowest_eV": 1.03}}], "at_the_boundary": [{"form": "interstitial, on the plane", "r²SCAN": {"nearest_site_of_the_clean_cell_A": 1.91, "guest_to_neighbours_A": {"Rh": [2.18, 2.19, 2.24, 2.25, 2.4, 2.41, 2.44, 2.45]}, "guest_Voronoi_volume_A3": 10.3, "largest_move_of_the_host_A": 0.3, "guest_Bader_charge_e": 0.19, "segregation_energy_eV": -1.27}}, {"form": "in place of Rh, 1.1 Å from the plane", "r²SCAN": {"site_without_the_guest": {"neighbours": "10 Rh at a mean 2.65 Å", "Voronoi_volume_A3": 14.5}, "guest_to_neighbours_A": {"Rh": [2.25, 2.41, 2.43, 2.44, 2.44, 2.46, 2.61, 2.73, 2.81]}, "guest_Voronoi_volume_A3": 12.5, "largest_move_of_the_host_A": 0.49, "guest_Bader_charge_e": 0.04, "segregation_energy_eV": -1.25}}, {"form": "interstitial, 0.9 Å from the plane", "r²SCAN": {"nearest_site_of_the_clean_cell_A": 1.35, "guest_to_neighbours_A": {"Rh": [2.18, 2.25, 2.25, 2.27, 2.27, 2.5, 2.51]}, "guest_Voronoi_volume_A3": 11.4, "largest_move_of_the_host_A": 1.38, "guest_Bader_charge_e": 0.26, "segregation_energy_eV": -1.24}}], "lowest_form": {"segregation_energy_eV": {"r²SCAN": -1.27, "PBEsol": -1.17, "RPBE": -1.29}, "agreement": "The methods agree on the sign. In r²SCAN, PBEsol and RPBE the boundary binds the guest. They span 0.12 eV, or 9% of the largest."}, "cohesion": {"method": "The cell is parted at the weakest cut that was found for the clean boundary (others may be as weak) by 13 Å of vacuum, with a dipole correction, and relaxed. The change in the work of separation is the guest's energy on the faces less that in its lowest form at the boundary (Rice and Wang's measure), so a positive one strengthens it and a negative one embrittles it. This is ideal brittle parting, with no plasticity, and it matters only as far as the guest gathers there. r²SCAN relaxed 1 of the potential's forms on the faces.", "lab_check": "This sort passed its lab check, of the sign of a guest's effect on cohesion in metals. Most of those measurements are loose, and the size of the change is unchecked.", "with_the_guest_in_its_lowest_form_on_or_just_under_either_face": {"form": "added, 1.3 Å beyond the outermost plane of a face", "r²SCAN": {"guest_to_neighbours_A": {"Rh": [2.27, 2.27, 2.27, 2.27]}, "largest_move_of_the_host_A": 0.11, "guest_Bader_charge_e": 0.06, "change_in_work_function_eV": 0.1, "segregation_energy_eV": -2.71}, "change_in_work_of_separation_eV_per_guest": {"r²SCAN": -1.44, "PBEsol": -1.36, "RPBE": -1.2}, "at_this_coverage": {"r²SCAN": {"J_m2": -0.32, "percent_of_the_clean_work": -7.8}}, "agreement": "The methods agree on the sign. In r²SCAN, PBEsol and RPBE it lowers the work of separation of the boundary. They span 0.24 eV, or 17% of the largest."}, "with_the_guest_left_where_that_cut_finds_it": "the same form"}, "structure": {"about": "The lowest form at the boundary, relaxed in r²SCAN, in Å, from the guest outwards. The boundary is normal to z.", "cell": [[6.009, 6.009, 0.0], [-6.009, 6.009, 0.0], [-1.795, 2.99, 29.013]], "atoms": "P 0.00 0.00 0.00; Rh -1.77 0.43 -1.21; Rh 0.40 -1.73 1.29; Rh 0.85 1.74 -1.14; Rh 1.69 0.86 1.21; Rh -0.45 -2.07 -1.12; Rh 2.07 -0.85 -0.89; Rh -2.09 -0.44 1.18; Rh -0.87 2.08 0.95; Rh 0.21 -0.22 -2.99; Rh -0.25 0.23 3.05; Rh -1.01 2.22 -3.02; Rh 2.19 -0.99 3.08; Rh -2.23 -1.42 -3.00; Rh -1.45 -2.22 3.06; Rh 2.61 0.97 -2.98; Rh 2.74 -2.80 1.22; Rh -2.82 2.78 -1.17; Rh 0.94 2.63 3.04; Rh 3.97 -0.44 1.17; Rh -0.46 4.00 -1.11; Rh 1.40 -2.62 -2.97; Rh -0.89 -4.00 0.95; Rh -4.02 -0.87 -0.89; Rh -2.65 1.42 3.03; Rh 2.73 3.25 1.22; Rh -2.78 -3.24 -1.16; Rh 4.43 0.42 -1.14; Rh 0.39 4.45 1.20; Rh 0.81 -4.42 -1.11; Rh -4.45 0.82 1.17; Rh -3.45 0.99 -3.04; Rh 0.96 -3.44 3.10; Rh 1.41 3.42 -3.00; Rh 3.39 1.43 3.06; Rh -0.99 -3.83 -3.01; Rh 3.79 -1.41 -2.97; Rh -3.86 -0.97 3.06; Rh -1.44 3.81 3.02; Rh -1.59 0.37 -4.88; Rh 0.82 1.57 -4.87; Rh 0.34 -1.57 4.94; Rh 1.54 0.84 4.93; Rh -0.39 -2.02 -4.88; Rh 2.01 -0.83 -4.87; Rh -2.05 -0.37 4.94; Rh -0.86 2.03 4.93; Rh -0.39 3.99 -4.88; Rh 3.96 -0.36 4.94; Rh -4.00 -0.82 -4.90; Rh -0.85 -3.98 4.96; Rh -2.80 -3.24 -4.88; Rh 2.74 3.23 4.94; Rh 4.41 0.36 -4.89; Rh 0.33 4.44 4.94; Rh 0.79 -4.43 -4.91; Rh 3.20 -3.23 -4.88; Rh -4.46 0.81 4.97; Rh -3.25 3.22 4.94; Rh 0.22 -0.24 -6.78; Rh -0.27 0.24 6.84; Rh 0.21 -6.23 -2.96; Rh -0.26 6.24 3.02; Rh -0.97 2.16 -6.78; Rh 2.13 -0.96 6.83; Rh -2.19 -1.45 -6.78; Rh -1.48 -2.16 6.84; Rh 2.63 0.96 -6.78; Rh 0.92 2.65 6.83; Rh 1.42 -2.64 -6.78; Rh -2.67 1.44 6.84; Rh -3.38 0.97 -6.78; Rh 0.93 -3.36 6.83; Rh 1.42 3.36 -6.77; Rh 3.33 1.44 6.83; Rh -0.98 -3.85 -6.78; Rh 3.82 -1.45 -6.78; Rh -3.87 -0.96 6.84; Rh -1.48 3.85 6.83; Rh -1.57 0.34 -8.67; Rh 0.84 1.53 -8.67; Rh 0.32 -1.54 8.73; Rh 1.51 0.87 8.73; Rh -0.38 -2.06 -8.67; Rh 2.04 -0.85 -8.67; Rh -2.09 -0.35 8.73; Rh -0.90 2.06 8.73; Rh 0.22 -6.25 -6.78; Rh -0.27 6.25 6.84; Rh -0.37 3.95 -8.67; Rh -3.97 -0.85 -8.67; Rh 3.92 -0.35 8.73; Rh -0.89 -3.95 8.73; Rh -2.76 -3.27 -8.67; Rh 2.72 3.26 8.73; Rh 4.44 0.34 -8.67; Rh 0.84 -4.47 -8.67; Rh 0.32 4.46 8.73; Rh 3.25 -3.26 -8.67; Rh -4.49 0.86 8.73; Rh -3.29 3.26 8.73; Rh 0.24 -0.27 -10.58; Rh -0.30 0.27 10.62; Rh -0.95 2.12 -10.58; Rh 2.10 -0.92 10.62; Rh -2.15 -1.46 -10.58; Rh -1.49 -2.13 10.62; Rh 2.66 0.92 -10.57; Rh 1.46 -2.68 -10.54; Rh 0.89 2.67 10.62; Rh -2.70 1.47 10.62; Rh 1.45 3.33 -10.54; Rh 0.89 -3.34 10.62; Rh 3.31 1.47 10.62; Rh -0.95 -3.89 -10.58; Rh -3.91 -0.92 10.62; Rh 3.86 -1.46 -10.58; Rh -1.49 3.88 10.62; Rh 2.67 -5.09 -10.57; Rh 0.24 -6.28 -10.57; Rh -0.30 6.28 10.62; Rh 0.89 1.53 -12.38; Rh -0.32 -2.11 -12.38; Rh 2.05 -0.91 -12.39; Rh 0.28 -1.50 12.53; Rh 1.47 0.89 12.52; Rh -2.10 -0.31 12.53; Rh -1.54 0.31 -12.63; Rh -0.91 2.08 12.53; Rh -3.96 -0.91 -12.39; Rh -2.75 -3.27 -12.38; Rh -0.91 -3.93 12.53; Rh 2.69 3.29 12.49; Rh 0.89 -4.48 -12.38; Rh 3.26 -3.27 -12.38; Rh 0.28 4.51 12.53; Rh -3.32 3.29 12.49; Rh -4.54 0.89 12.52; Rh 4.47 0.31 -12.63; Rh 5.69 -2.11 -12.38; Rh -2.10 5.70 12.53; Rh 2.10 -0.91 14.33; Rh -1.55 -2.12 14.33; Rh 0.89 2.73 14.34; Rh -2.76 1.52 14.34; Rh 1.47 -2.69 -14.43; Rh 3.25 1.52 14.34; Rh 1.47 3.32 -14.43; Rh -3.91 -0.91 14.33; Rh -1.55 3.89 14.33; Rh -5.12 2.73 14.34"}, "run_times": ["relaxations with the learned potential PET-MAD, which propose the guest's sites, 3 runs (108 to 150 atoms): 93 to 579 s each on 16 vCPUs (AMD EPYC, Intel Xeon).", "r²SCAN relaxation, 17 runs (108 to 150 atoms): 100 to 873 s each on 8 vCPUs (AMD EPYC, Intel Xeon).", "r²SCAN single point, with a search for lower electronic states, in the DFT code, 10 runs (108 to 151 atoms): 33 to 117 s each on one H200.", "r²SCAN single point, with a search for lower electronic states, in the DFT code (109 atoms): 35 s on one H100.", "PBEsol stresses of the perfect crystal, for its lattice, in the DFT code (1 atoms): 6 s on 16 vCPUs (AMD EPYC).", "PBEsol single point, with a search for lower electronic states, in the DFT code, 2 runs (108 atoms): 144 to 214 s each on 8 vCPUs (AMD EPYC).", "RPBE stresses of the perfect crystal, for its lattice, in the DFT code (1 atoms): 5 s on 16 vCPUs (AMD EPYC).", "RPBE single point, with a search for lower electronic states, in the DFT code, 2 runs (108 atoms): 247 to 356 s each on 8 vCPUs (AMD EPYC).", "r²SCAN relaxation, 9 runs (151 atoms): 178 to 449 s each on 16 vCPUs (AMD EPYC, Intel Xeon).", "r²SCAN single point, with a search for lower electronic states, in the DFT code (150 atoms): 2,001 s on 16 vCPUs (AMD EPYC).", "r²SCAN relaxation, 5 runs (150 to 151 atoms): 15 to 25 s each on one H200.", "PBEsol single point, with a search for lower electronic states, in the DFT code, 4 runs (150 to 151 atoms): 28 to 41 s each on one H200.", "RPBE single point, with a search for lower electronic states, in the DFT code, 4 runs (150 to 151 atoms): 26 to 40 s each on one H200."]}